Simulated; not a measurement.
{"formula": "Sr3NF3", "space_group": "Pm-3m", "property": "band gap", "method": {"name": "HSE06, without phonons or spin–orbit coupling, but for the values that name the coupling", "program": "dft", "known_error": "In our tests on 150 semiconductors to which it gave 1 to 4 eV, HSE06 missed the measured gap by 0.3 eV on average, and was up to about 1 eV too narrow in ionic ones."}, "structure": {"cell": {"a": 5.144}, "sites": [["Sr", "3c", 0, 0.5, 0.5], ["N", "1b", 0.5, 0.5, 0.5], ["F", "3d", 0.5, 0, 0]], "relaxed_in": "r²SCAN", "starting_structure": "a guess, made by putting other elements into another crystal's structure, and relaxing or resizing it with learned potentials"}, "values": {"band_gap_eV": 2.26, "gap_type": "direct", "valence_top_at": "Γ", "conduction_bottom_at": "Γ", "least_direct_gap_eV": 2.26, "band_gap_with_spin_orbit_eV": 2.23}, "ground_state": {"method": "r²SCAN", "program": "dft", "energy_above_hull_meV_per_atom": 86, "band_gap_eV": 1.52, "magnetic_order": "none"}, "notes_on_the_results": {"notes": ["The gap with spin–orbit coupling is HSE06's, less the 0.03 eV that the coupling takes from the gap in r²SCAN on this structure."]}, "run_times": {"this_property": ["HSE06 single point with band energies (7 atoms, 5×5×5 k-mesh, bands at 1 k-point): 16 s on 16 vCPUs (AMD EPYC).", "r²SCAN+SOC single point with band energies (7 atoms, 5×5×5 k-mesh, with a search for the band edges over many further k-points): 7 s on 16 vCPUs (AMD EPYC).", "Together these used 6.1 vCPU-minutes.", "Of these, the runs added for a study of the band edges with spin–orbit coupling (methods run: r²SCAN+SOC) used 1.9 vCPU-minutes.", "A calculation may also rest on runs that weren't added for it."]}}